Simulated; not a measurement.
{"series": "Defects on a site of La in hexagonal La2O3, at the charge +1", "what_changes": "the guest", "about": "These values are gathered from the members' own records, and the series may have further members that aren't given here. A pair of members is compared in the methods that have both. The methods disagree on it if two put it in opposite orders, each by more than any stated margin, and it's otherwise too close to tell if one is within that margin. Signs are counted likewise. A percentage is null where the mean size is within the margin. Agreement between methods doesn't show that they're right.", "quantities": [{"quantity": "the relaxation volume with the Fermi level tied to the conduction band's edge, in Å³", "methods_and_checks": ["Plane-wave PAW DFT, from supercells' stresses, with each method on its own lattice. Against measurements, and as a share of their mean size, HSE06 missed the volumes of 12 dopants in Si, Ge, GaAs and diamond by 20% on average, the pressure shifts of 16 levels in Si, Ge, GaAs and InP by 19%, and the traceless dipoles of 6 defects in Si and diamond by 26%, with every clear sign right. Most of those levels' shifts are largely the band's own. No other host was checked, and so no oxide or nitride."], "members": [{"member": "Al on a site of La", "HSE06": -2.1, "DD-r²SCAN": -3.4, "r²SCAN": -4.0}, {"member": "C on a site of La", "HSE06": 5.9, "DD-r²SCAN": 3.4, "r²SCAN": 3.6}, {"member": "Cr on a site of La", "HSE06": 0.2, "DD-r²SCAN": -1.3, "r²SCAN": -1.3}, {"member": "Fe on a site of La", "HSE06": -0.7, "DD-r²SCAN": -1.9, "r²SCAN": -2.7}, {"member": "Ge on a site of La", "HSE06": 1.6, "DD-r²SCAN": 0.0, "r²SCAN": 0.2}, {"member": "Hf on a site of La", "HSE06": 0.5, "DD-r²SCAN": -1.5, "r²SCAN": -1.2}, {"member": "Sc on a site of La", "HSE06": -1.3, "DD-r²SCAN": -2.4, "r²SCAN": -3.6}, {"member": "Si on a site of La", "HSE06": -0.2, "DD-r²SCAN": -1.9, "r²SCAN": -1.8}, {"member": "Sn on a site of La", "HSE06": -0.2, "DD-r²SCAN": -2.2, "r²SCAN": -1.5}, {"member": "Ti on a site of La", "HSE06": 0.8, "DD-r²SCAN": -0.7, "r²SCAN": -0.7}, {"member": "Y on a site of La", "note": "With no defect this host traps an electron nearly as deeply in HSE06, so the charge -1 is mostly the host's own polaron.", "HSE06": -1.9, "DD-r²SCAN": -3.3, "HSEsol": -3.2}, {"member": "Zr on a site of La", "HSE06": -7.8, "DD-r²SCAN": -9.0, "r²SCAN": -8.7}, {"member": "vanadium on a site of La", "HSE06": 0.6, "DD-r²SCAN": -0.9, "r²SCAN": -0.9}], "agreement": {"margin": 0.7, "all methods": {"on_each_member's_sign": {"agree": 5, "disagree": 0, "too_close_to_tell": 8}, "on_each_pair's_order": {"agree": 55, "disagree": 0, "too_close_to_tell": 23}}, "DD-r²SCAN against HSE06": {"on_each_member's_sign": {"agree": 5, "disagree": 0, "too_close_to_tell": 8}, "on_each_pair's_order": {"agree": 57, "disagree": 0, "too_close_to_tell": 21}, "mean_difference": -1.58, "mean_absolute_difference_as_percent_of_the_mean_size": 86.1, "mean_absolute_difference_in_changes_between_members_as_percent_of_their_mean_size": 14.3}, "r²SCAN against HSE06": {"on_each_member's_sign": {"agree": 4, "disagree": 0, "too_close_to_tell": 8}, "on_each_pair's_order": {"agree": 50, "disagree": 0, "too_close_to_tell": 16}, "mean_difference": -1.66, "mean_absolute_difference_as_percent_of_the_mean_size": 90.9, "mean_absolute_difference_in_changes_between_members_as_percent_of_their_mean_size": 15.1}}}]}